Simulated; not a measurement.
{"material": "Cmce CoGe₂(110) on Pnma Mg₂SiO₄(101)", "family": "metals on semiconductors and insulators", "design": {"substrate": "Mg2SiO4", "film": "CoGe2", "fit": 1}, "method": "One abrupt interface between two stoichiometric slabs in vacuum, at 0 K, with the film strained to the substrate. Indices are on the axes of each space group's standard setting. Each crystal was relaxed beforehand in r²SCAN+rVV10 in VASP. The learned potential PET-MAD ranked its faces and endings, and with D3 chose the arrangement, and but for magnetic metals and some other magnets set the film's thinning and inner displacements and each slab's far face, which DFT holds as they are. r²SCAN+rVV10 in our DFT code (PAW, 480 eV, dipole correction) relaxed up to 6 Å on each side of the interface, and the same atoms of each slab alone, for up to three pairs of endings. The values are those of the pair with the highest work of separation less the cost of its two cuts, which is the potential's less what the bare slabs gain in DFT. That pair's bare film is then compared, by its shape, with a table, made once beforehand, of the substrates that this library's calculations relaxed for the same cut of its face. Here the most like of them lies clearly above the lowest in a cell that tiles this one, of those with no more paired anions. So the film is also started from that lowest slab, strained to fit, and relaxed and run in the same way as the search's. It ends 0.27 J/m² lower, so the work of separation, the film's bare levels and the dipole are that film's. Band edges are those of the unstrained bulk crystals in HSE06, plus any spin–orbit shift, lined up by the atoms' potentials in each slab's middle, and followed to the interface along any field there.", "check_against_measurements": {"summary": "The barriers were compared with published measurements on 249 pairs, whatever face was measured and with a pair's two barriers related by its measured gap, and were 0.45 eV off for electrons and 0.53 for holes (root mean square), with the largest misses on wide gaps. Their differences between two substrates under one metal beat predicting none, though for electrons only narrowly without the gaps of over 5 eV, but those between two metals on one substrate didn't: they were 0.44 eV off against 0.38, though 70% of those measured at 0.2 eV or more had the right sign. The works were compared with those of 62 pairs, mostly from liquid drops on ceramics or glass and then raised by 28% (the median by which the solid metals' calculated surface energies exceed their liquids' measured surface tensions), and were 0.76 J/m² too high on average, most of all on nitrides, SiC and diamond, and their differences were worse than predicting none (1.04 against 0.54 J/m²). The dipole is unchecked. Where two metals' barriers were calculated to differ by 0.65 eV or more, the measured difference was typically a third of that, so a ranking of metals is the calculation's, and may not hold in real contacts. The 25 electron barriers that were calculated at 0.6 eV or less, with 1.5 eV or more for holes, were 0.5 eV too low on average. About a fifth of the library was added after this comparison: most of its magnets, ordered alloys and semimetals, every crystal of over 24 atoms, and those with Pr, Nd or a noble gas. Eleven electron barriers with those metals, seven of them Cr's, were then 0.77 eV off, or 0.43 without Cr on BN, which was 2.2 eV too low. Three more were stopped unfinished.", "properties": {"electron barrier": {"bar": "missed, with an error in a change of substrate of 0.63 eV, against a bar of 0.40 and 1.31 for predicting no change", "least_change_taken_as_resolved": "0.65 eV"}, "hole barrier": {"bar": "missed, with an error in a change of substrate of 0.80 eV, against a bar of 0.40 and 1.71 for predicting no change", "least_change_taken_as_resolved": "0.8 eV"}}, "failed": {"a barrier's change between two metals on one substrate": "an error of 0.44 eV, against a bar of 0.40 and 0.38 for predicting no change", "work of separation": "an error in a change of 1.04 J/m², against a bar of 0.45 and 0.54 for predicting no change"}}, "known_limit": "Against measurements of liquid metals on crystals with a gap, this method's works of separation did worse than predicting no change. They are those of ideal, clean faces, and can be many times the measured ones, above all on diamond, SiC and nitrides.", "warnings": ["Only those faces of Mg₂SiO₄ that have small cells were tried, so it may have one of lower energy.", "Nothing tests how far the two crystals would react in time, or whether this interface could be grown. Other faces, endings or oxygen contents can give very different values."], "caution": "Some of these results are doubtful; see the notes after them.", "substrate": {"formula": "Mg2SiO4", "space_group": "Pnma", "lattice_lengths_A": [10.116, 5.941, 4.739], "face": "(101)", "cells_in_the_ending": 1, "outer_planes_before_relaxing": "Mg₂, O₃ at 0.5 Å, Mg₂O at 1.1 Å, SiO₂ at 1.4 Å (the cut goes through a plane of Mg₄, and leaves it partly filled, with Mg₂)", "on_the_relaxed_bare_face": "each element's outermost atom lies at a depth of 0.0 Å for Mg, 0.1 Å for O and 0.9 Å for Si", "hse06_gap_eV": 6.78, "r2scan_rvv10_gap_without_spin_orbit_coupling_eV": 5.67, "spin_orbit_coupling_included": false, "bare_ionisation_energy_eV": 6.37, "bare_electron_affinity_eV": -0.41}, "film": {"formula": "CoGe2", "space_group": "Cmce", "lattice_lengths_A": [10.748, 5.582, 5.584], "face": "(110)", "cells_in_the_ending": 1, "outer_planes_before_relaxing": "Co, Ge₂ at 0.6 Å, CoGe at 1.3 Å, CoGe at 2.4 Å", "on_the_relaxed_bare_face": "each element's outermost atom lies at a depth of 0.0 Å for Co and 0.1 Å for Ge", "note": "The lattice lengths are the unstrained crystal's, and the bare levels the strained film's.", "bare_work_function_eV": 4.66}, "fit": "2 cells of CoGe₂(110) on 1 of Mg₂SiO₄(101), with [1-10] along [010], in 66.4 Å² and 200 atoms; the film is strained by +0.0% and −1.9% in the plane and +1.0% along its normal", "values": {"electron_barrier_eV": 3.5, "hole_barrier_eV": 3.28, "work_of_separation_J_per_m2": 1.24, "shortest_distance_across_A": 1.9, "interface_dipole_eV": 1.57}, "standard_errors": {"electron_barrier_eV": 0.03, "hole_barrier_eV": 0.03, "work_of_separation_J_per_m2": 0.03, "shortest_distance_across_A": 0.04}, "definitions": {"electron_barrier_eV": "The substrate's conduction edge less the Fermi level.", "hole_barrier_eV": "The Fermi level less the substrate's valence edge.", "work_of_separation_J_per_m2": "The energy to part the interface into two relaxed slabs, with the film still strained.", "shortest_distance_across_A": "The shortest distance between an atom of the substrate and one of the film.", "interface_dipole_eV": "How far joining raises the film's levels against the substrate's, from where a common vacuum level puts them.", "standard_errors": "Rough allowances for tied endings or joined cells, a field in a slab, charge in r²SCAN's bands or a semimetal's gap on the k-mesh. They aren't statistical, and leave out the method's own error."}, "search": ["the learned potential PET-MAD, with D3's dispersion, relaxed 96 placings of 3 pairs of endings, and has a work of separation of 1.41 J/m² for this one, against its own bare slabs", "Mg₂SiO₄ ends, before relaxing and in one cell of its face, in Mg₂, O₃ at 0.5 Å, Mg₂O at 1.1 Å, SiO₂ at 1.4 Å (the cut goes through a plane of Mg₄, and leaves it partly filled, with Mg₂)", "CoGe₂ ends, before relaxing and in one cell of its face, in Co, Ge₂ at 0.6 Å, CoGe at 1.3 Å, CoGe at 2.4 Å"], "other_endings": ["with CoGe₂ ending in CoGe, Ge₂ at 0.8 Å, CoGe at 1.5 Å, CoGe at 2.6 Å, the search's own cells rank 0.08 J/m² behind in the same DFT, and that pair was taken no further", "with CoGe₂ ending in Ge, CoGe at 1.0 Å, Ge₂ at 1.7 Å, CoGe at 2.4 Å, the search's own cells rank 0.43 J/m² behind in the same DFT, and that pair was taken no further", "another pair of endings ties with the first, in this ranking or in the potential's alone, so its values could have come first"], "bonding": "shortest distance across 1.90 Å (Co–O, the film's atom first); contacts within 1.17 times their covalent radii and 0.7 Å of both atoms' shortest: Co–O 4.5 per nm² at 1.90–2.15 Å, Ge–Mg 6.0 per nm² at 2.85–3.02 Å", "structure": {"cell_A": [[5.941, 0.0, 0.0], [0.0, 11.171, 0.0], [0.0, 0.0, 48.0]], "symbols": "Mg Mg O O O O Mg Mg O O Si O O Si Si O O Si O O Mg Mg O O O O Mg Mg Mg Mg O O O O Mg Mg O O Si O O Si Si O O Si O O Mg Mg O O O O Mg Mg Mg Mg O O O O Mg Mg O O Si O O Si Si O O Si O O Mg Mg O O O O Mg Mg Mg Mg O O O O Mg Mg O O Si O O Si Si O O Si O O Mg Mg O O O O Mg Mg Mg Mg O O O O Mg Mg O O Si O O Si Si O O Si O O Mg Mg O O O O Mg Mg Ge Ge Co Ge Ge Co Ge Ge Co Ge Ge Co Ge Ge Co Ge Ge Co Ge Ge Co Ge Ge Co Ge Ge Co Ge Ge Co Ge Ge Co Ge Ge Co Ge Ge Co Ge Ge Co Ge Ge Co Ge Ge Co Ge Ge Co Ge Ge Co Ge Ge Co Ge Ge Co", "substrate_atoms": 140, "positions_from_the_learned_potential_A": [[3.25, 6.97, 6.95], [2.53, 1.66, 6.97], [0.02, 3.23, 7.1], [3.18, 3.46, 7.03], [4.55, 8.26, 7.15], [1.62, 7.9, 7.55], [1.47, 4.22, 7.94], [1.49, 9.77, 8.14], [1.43, 0.59, 8.06], [4.22, 1.32, 7.92], [4.57, 2.93, 7.84], [0.21, 5.77, 8.52], [2.75, 5.82, 8.44], [4.5, 8.8, 8.64], [1.42, 6.79, 8.76], [5.77, 9.73, 9.09], [3.22, 9.75, 9.03], [1.44, 1.35, 9.5], [1.53, 3.0, 9.47], [4.5, 3.53, 9.4], [4.48, 5.64, 9.65], [4.41, 0.2, 9.64], [4.45, 7.68, 9.87], [1.48, 7.47, 10.24], [0.12, 1.09, 10.42], [2.73, 1.02, 10.46], [2.99, 8.73, 10.89], [3.01, 3.1, 10.85], [5.94, 3.15, 10.86], [5.92, 8.72, 10.91], [5.76, 5.19, 11.38], [3.17, 5.18, 11.35], [4.45, 10.01, 11.51], [1.48, 9.77, 11.86], [1.49, 6.16, 12.01], [1.49, 0.61, 12.11], [1.49, 2.76, 12.28], [4.46, 3.19, 12.31], [4.46, 4.85, 12.31], [0.19, 7.77, 12.77], [2.78, 7.77, 12.77], [4.46, 10.73, 12.94], [1.49, 8.71, 13.12], [5.75, 0.5, 13.29], [3.16, 0.5, 13.29], [1.49, 3.42, 13.75], [1.49, 5.08, 13.75], [4.46, 5.51, 13.79], [4.46, 7.65, 13.95], [4.46, 2.1, 14.03], [4.46, 9.67, 14.22], [1.49, 9.42, 14.57], [0.19, 3.09, 14.7], [2.78, 3.09, 14.7], [2.97, 10.72, 15.18], [2.97, 5.14, 15.18], [0.0, 5.14, 15.18], [0.0, 10.72, 15.18], [5.75, 7.19, 15.66], [3.16, 7.19, 15.66], [4.46, 0.86, 15.78], [1.49, 0.61, 16.14], [1.49, 8.18, 16.33], [1.49, 2.62, 16.4], [1.49, 4.77, 16.57], [4.46, 5.2, 16.6], [4.46, 6.86, 16.61], [0.19, 9.78, 17.06], [2.78, 9.78, 17.06], [4.46, 1.57, 17.23], [1.49, 10.72, 17.41], [5.75, 2.51, 17.58], [3.16, 2.51, 17.58], [1.49, 5.43, 18.04], [1.49, 7.09, 18.04], [4.46, 7.52, 18.08], [4.46, 9.66, 18.25], [4.46, 4.11, 18.32], [4.46, 0.51, 18.51], [1.49, 0.26, 18.86], [0.19, 5.1, 18.99], [2.78, 5.1, 18.99], [2.97, 1.56, 19.47], [2.97, 7.15, 19.47], [0.0, 7.15, 19.47], [0.0, 1.56, 19.47], [5.75, 9.2, 19.95], [3.16, 9.2, 19.95], [4.46, 2.87, 20.07], [1.49, 2.62, 20.43], [1.49, 10.19, 20.62], [1.49, 4.63, 20.69], [1.49, 6.78, 20.86], [4.46, 7.21, 20.89], [4.46, 8.87, 20.9], [0.19, 0.62, 21.35], [2.78, 0.62, 21.35], [4.46, 3.58, 21.53], [1.49, 1.56, 21.7], [5.75, 4.52, 21.88], [3.16, 4.52, 21.88], [1.49, 7.44, 22.33], [1.49, 9.1, 22.34], [4.45, 9.53, 22.36], [4.45, 0.5, 22.54], [4.46, 6.13, 22.64], [4.46, 2.52, 22.79], [1.49, 2.28, 23.14], [0.2, 7.11, 23.29], [2.79, 7.11, 23.26], [2.97, 3.59, 23.76], [2.98, 9.14, 23.77], [0.01, 9.17, 23.75], [0.01, 3.58, 23.76], [5.74, 0.05, 24.18], [3.16, 0.03, 24.24], [4.48, 4.87, 24.38], [1.49, 4.61, 24.78], [1.48, 0.97, 24.91], [1.51, 6.64, 25.06], [1.48, 8.78, 25.15], [4.49, 9.26, 25.19], [4.47, 10.91, 25.18], [0.21, 2.55, 25.59], [2.77, 2.57, 25.6], [4.43, 5.53, 25.88], [1.49, 3.49, 26.0], [5.76, 6.45, 26.32], [3.23, 6.58, 26.08], [1.53, 9.47, 26.62], [1.38, 11.07, 26.6], [4.52, 0.46, 26.61], [4.44, 2.45, 26.61], [4.48, 8.08, 26.77], [4.52, 4.37, 27.01], [1.46, 4.05, 27.5], [0.25, 9.04, 27.62], [2.81, 8.94, 27.48], [5.83, 11.06, 27.95], [0.06, 5.29, 28.03], [0.3, 4.54, 41.05], [5.93, 7.02, 40.47], [4.45, 3.15, 40.05], [2.59, 4.53, 39.7], [2.61, 7.29, 39.64], [0.76, 3.11, 38.93], [5.19, 5.03, 38.77], [4.71, 7.82, 37.89], [3.23, 5.9, 37.68], [1.4, 4.48, 37.11], [1.37, 7.3, 37.1], [5.45, 5.89, 36.5], [3.94, 3.98, 36.29], [3.46, 6.77, 35.4], [1.96, 3.07, 35.18], [0.12, 4.52, 34.62], [0.09, 7.28, 34.59], [4.19, 3.1, 34.02], [2.67, 5.0, 33.84], [2.19, 7.83, 32.88], [0.68, 5.9, 32.68], [4.79, 4.46, 32.12], [4.77, 7.28, 32.14], [2.89, 5.88, 31.63], [1.43, 3.99, 31.25], [0.98, 6.7, 30.27], [5.42, 3.03, 30.27], [3.67, 4.52, 29.71], [3.61, 7.19, 29.72], [1.82, 3.12, 29.14], [0.3, 10.13, 41.05], [5.93, 1.44, 40.47], [4.45, 8.74, 40.05], [2.59, 10.12, 39.7], [2.61, 1.7, 39.64], [0.76, 8.7, 38.93], [5.19, 10.62, 38.77], [4.71, 2.23, 37.89], [3.23, 0.32, 37.68], [1.4, 10.07, 37.11], [1.37, 1.71, 37.1], [5.45, 0.31, 36.5], [3.94, 9.57, 36.29], [3.46, 1.18, 35.4], [1.96, 8.65, 35.18], [0.12, 10.11, 34.62], [0.09, 1.7, 34.59], [4.19, 8.69, 34.02], [2.67, 10.59, 33.83], [2.19, 2.24, 32.89], [0.68, 0.32, 32.67], [4.8, 10.06, 32.14], [4.76, 1.7, 32.12], [2.9, 0.28, 31.61], [1.44, 9.57, 31.23], [1.01, 1.17, 30.26], [5.45, 8.6, 30.3], [3.66, 10.08, 29.76], [3.58, 1.65, 29.66], [1.77, 8.63, 29.07]], "relaxed_positions_A": [[3.25, 6.97, 6.95], [2.53, 1.66, 6.97], [0.02, 3.23, 7.1], [3.18, 3.46, 7.03], [4.55, 8.26, 7.15], [1.62, 7.9, 7.55], [1.47, 4.22, 7.94], [1.49, 9.77, 8.14], [1.43, 0.59, 8.06], [4.22, 1.32, 7.92], [4.57, 2.93, 7.84], [0.21, 5.77, 8.52], [2.75, 5.82, 8.44], [4.5, 8.8, 8.64], [1.42, 6.79, 8.76], [5.77, 9.73, 9.09], [3.22, 9.75, 9.03], [1.44, 1.35, 9.5], [1.53, 3.0, 9.47], [4.5, 3.53, 9.4], [4.48, 5.64, 9.65], [4.41, 0.2, 9.64], [4.45, 7.68, 9.87], [1.48, 7.47, 10.24], [0.12, 1.09, 10.42], [2.73, 1.02, 10.46], [2.99, 8.73, 10.89], [3.01, 3.1, 10.85], [5.94, 3.15, 10.86], [5.92, 8.72, 10.91], [5.76, 5.19, 11.38], [3.17, 5.18, 11.35], [4.45, 10.01, 11.51], [1.48, 9.77, 11.86], [1.49, 6.16, 12.01], [1.49, 0.61, 12.11], [1.49, 2.76, 12.28], [4.46, 3.19, 12.31], [4.46, 4.85, 12.31], [0.19, 7.77, 12.77], [2.78, 7.77, 12.77], [4.46, 10.73, 12.94], [1.49, 8.71, 13.12], [5.75, 0.5, 13.29], [3.16, 0.5, 13.29], [1.49, 3.42, 13.75], [1.49, 5.08, 13.75], [4.46, 5.51, 13.79], [4.46, 7.65, 13.95], [4.46, 2.1, 14.03], [4.46, 9.67, 14.22], [1.49, 9.42, 14.57], [0.19, 3.09, 14.7], [2.78, 3.09, 14.7], [2.97, 10.72, 15.18], [2.97, 5.14, 15.18], [0.0, 5.14, 15.18], [0.0, 10.72, 15.18], [5.75, 7.19, 15.66], [3.16, 7.19, 15.66], [4.46, 0.86, 15.78], [1.49, 0.61, 16.14], [1.49, 8.18, 16.33], [1.49, 2.62, 16.4], [1.49, 4.77, 16.57], [4.46, 5.2, 16.6], [4.46, 6.86, 16.61], [0.19, 9.78, 17.06], [2.78, 9.78, 17.06], [4.46, 1.57, 17.23], [1.49, 10.72, 17.41], [5.75, 2.51, 17.58], [3.16, 2.51, 17.58], [1.49, 5.43, 18.04], [1.49, 7.09, 18.04], [4.46, 7.52, 18.08], [4.46, 9.66, 18.25], [4.46, 4.11, 18.32], [4.46, 0.51, 18.51], [1.49, 0.26, 18.86], [0.19, 5.1, 18.99], [2.78, 5.1, 18.99], [2.97, 1.56, 19.47], [2.97, 7.15, 19.47], [0.0, 7.15, 19.47], [0.0, 1.56, 19.47], [5.75, 9.2, 19.95], [3.16, 9.2, 19.95], [4.46, 2.87, 20.07], [1.49, 2.62, 20.43], [1.49, 10.19, 20.62], [1.49, 4.63, 20.69], [1.49, 6.78, 20.86], [4.46, 7.21, 20.89], [4.46, 8.87, 20.9], [0.19, 0.62, 21.35], [2.78, 0.62, 21.35], [4.46, 3.58, 21.53], [1.49, 1.56, 21.7], [5.75, 4.52, 21.88], [3.16, 4.52, 21.88], [1.49, 7.44, 22.33], [1.49, 9.1, 22.34], [4.45, 9.52, 22.37], [4.46, 0.5, 22.53], [4.46, 6.13, 22.63], [4.46, 2.52, 22.8], [1.49, 2.28, 23.15], [0.2, 7.11, 23.3], [2.78, 7.11, 23.27], [2.97, 3.59, 23.75], [2.98, 9.15, 23.77], [0.01, 9.17, 23.75], [0.01, 3.58, 23.75], [5.74, 0.04, 24.19], [3.15, 0.02, 24.25], [4.48, 4.86, 24.4], [1.49, 4.61, 24.79], [1.48, 0.96, 24.91], [1.51, 6.64, 25.05], [1.48, 8.78, 25.17], [4.49, 9.25, 25.21], [4.47, 10.91, 25.18], [0.21, 2.55, 25.61], [2.77, 2.57, 25.6], [4.43, 5.52, 25.89], [1.49, 3.49, 26.0], [5.76, 6.45, 26.33], [3.22, 6.57, 26.09], [1.53, 9.46, 26.64], [1.39, 11.06, 26.63], [4.52, 0.46, 26.62], [4.44, 2.45, 26.59], [4.48, 8.07, 26.77], [4.52, 4.36, 27.04], [1.46, 4.03, 27.52], [0.25, 9.03, 27.65], [2.8, 8.91, 27.51], [5.8, 11.03, 27.95], [0.06, 5.29, 28.02], [0.29, 4.57, 41.1], [5.91, 7.05, 40.52], [4.44, 3.18, 40.1], [2.58, 4.56, 39.76], [2.6, 7.31, 39.7], [0.75, 3.14, 38.98], [5.18, 5.06, 38.82], [4.69, 7.84, 37.94], [3.22, 5.93, 37.73], [1.39, 4.51, 37.16], [1.36, 7.32, 37.16], [5.43, 5.92, 36.56], [3.92, 4.01, 36.35], [3.44, 6.8, 35.46], [1.95, 3.09, 35.23], [0.11, 4.55, 34.67], [0.07, 7.31, 34.65], [4.16, 3.13, 34.08], [2.67, 5.04, 33.9], [2.18, 7.87, 32.92], [0.7, 5.92, 32.71], [4.79, 4.5, 32.19], [4.79, 7.31, 32.17], [2.9, 5.91, 31.68], [1.43, 4.02, 31.32], [0.98, 6.7, 30.32], [5.42, 3.08, 30.29], [3.65, 4.56, 29.78], [3.6, 7.22, 29.75], [1.81, 3.17, 29.18], [0.29, 10.16, 41.1], [5.91, 1.46, 40.52], [4.44, 8.76, 40.1], [2.58, 10.14, 39.76], [2.6, 1.73, 39.7], [0.75, 8.72, 38.98], [5.18, 10.64, 38.82], [4.69, 2.26, 37.94], [3.22, 0.34, 37.73], [1.39, 10.1, 37.16], [1.36, 1.74, 37.16], [5.43, 0.34, 36.56], [3.92, 9.6, 36.35], [3.44, 1.21, 35.46], [1.95, 8.68, 35.23], [0.11, 10.13, 34.67], [0.07, 1.72, 34.65], [4.17, 8.72, 34.06], [2.66, 10.62, 33.88], [2.18, 2.26, 32.93], [0.69, 0.35, 32.69], [4.79, 10.08, 32.17], [4.78, 1.73, 32.16], [2.88, 0.32, 31.62], [1.43, 9.6, 31.27], [0.97, 1.21, 30.29], [5.46, 8.62, 30.28], [3.65, 10.09, 29.78], [3.55, 1.7, 29.74], [1.77, 8.63, 29.11]], "largest_force_eV_per_A": 0.057}, "notes_on_the_results": {"warnings": ["Mg₂SiO₄'s bare levels, and so the dipole, are those of its partly filled plane, and may be far from a real surface's. So may the line-up, where the crystals hardly bond.", "Alone, the slab of CoGe₂ has rearranged, moving an atom of Co by 2.6 Å. Its bare levels are that slab's, and the work is measured against it.", "The joined cell is the search's own, and wasn't started again from the lower bare film, so it may not be the lowest. A lower one would have a higher work, and could have another line-up and dipole.", "The comparison with measurements had each search's own bare slabs and joined cell, so it doesn't test a work that is found this way."]}, "run_times": ["structure search with the learned potential PET-MAD and D3 (200 atoms): 1,063 s on 16 vCPUs (AMD EPYC).", "r²SCAN+rVV10 potentials and edges of a bulk crystal in our DFT code (28 atoms): 7 s on 16 vCPUs (Intel Xeon).", "HSE06 band edges of a bulk crystal in our DFT code (28 atoms): 14 s on 16 vCPUs (Intel Xeon).", "r²SCAN+rVV10 relaxation of a slab in our DFT code, 7 runs (60 to 200 atoms): 86 to 956 s each on 16 vCPUs (AMD EPYC).", "r²SCAN+rVV10 single point of a slab in our DFT code, 3 runs (200 atoms): 259 to 489 s each on 60 vCPUs (AMD EPYC, Intel Xeon).", "r²SCAN+rVV10 single point of a slab in our DFT code, 4 runs (60 to 140 atoms): 91 to 259 s each on 16 vCPUs (AMD EPYC).", "r²SCAN+rVV10 relaxation of the film that starts from the table's slab in our DFT code (60 atoms): 185 s on 16 vCPUs (Intel Xeon).", "r²SCAN+rVV10 single point of the film that starts from the table's slab in our DFT code (60 atoms): 155 s on 16 vCPUs (Intel Xeon).", "HSE06 band edges of Mg₂SiO₄, at listed points and over the zone, in our DFT code (28 atoms): 22 s on 16 vCPUs (Intel Xeon)."]}